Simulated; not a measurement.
{"material": "Pmc2₁ ScAlN₂(010) [wurtzite (10-10)] on Pnma NdBO₃(101)", "family": "junctions of semiconductors and insulators", "design": {"substrate": "NdBO3", "film": "ScAlN2", "fit": 1}, "method": "One abrupt interface between two stoichiometric slabs in vacuum, at 0 K, with the film strained to the substrate. Indices are on the axes of each space group's standard setting. Each crystal was relaxed beforehand in r²SCAN+rVV10 in VASP. The learned potential PET-MAD ranked its faces and endings, and with D3 chose the arrangement, and but for magnetic metals and some other magnets set the film's thinning and inner displacements and each slab's far face, which DFT holds as they are. r²SCAN+rVV10 in our DFT code (PAW, 480 eV, dipole correction) relaxed up to 6 Å on each side of the interface, and the same atoms of each slab alone, for up to three pairs of endings. The values are those of the pair with the highest work of separation less the cost of its two cuts, which is the potential's less what the bare slabs gain in DFT. Band edges are those of the unstrained bulk crystals in HSE06, plus any spin–orbit shift from r²SCAN in VASP, lined up by the atoms' potentials in each slab's middle, and followed to the interface along any field there.", "check_against_measurements": {"summary": "The valence offsets were compared with published measurements on 103 pairs, whatever face was measured, and the conduction offsets on 40, many of them derived from measured gaps. They were 0.91 and 0.93 eV off (root mean square). Half of the valence offsets were within 0.38 eV, but 19 missed by over 1 eV, and the worst by 3.9 eV. Sorted afterwards, those with a face that is said to be made neutral by a partly filled plane, or with a warning of a field, did no better than predicting no change, and those with a gap of over 6 eV were about 1.2 eV off. The work and the dipole are unchecked. About a fifth of the library was added after this comparison: most of its magnets, ordered alloys and semimetals, every crystal of over 24 atoms, and those with Pr, Nd or a noble gas.", "properties": {"valence offset": {"bar": "missed, with a mean error in a change of 0.92 eV, against a bar of 0.35 and 1.76 for predicting no change", "least_change_taken_as_resolved": "0.95 eV"}, "conduction offset": {"bar": "missed, with a mean error in a change of 0.70 eV, against a bar of 0.35 and 1.42 for predicting no change", "least_change_taken_as_resolved": "0.95 eV"}}}, "warnings": ["Under this face, ScAlN₂'s ordered cell has planes with unlike shares of Sc and Al, where a random alloy's are alike. So its bare levels and the values belong to this ordering and ending, and needn't be the alloy's.", "The 4f electrons of Nd are held in the core, as for a trivalent atom, by pslibrary's PAW files with an added f projector that was set by agreement with VASP.", "In real NdBO₃, 4f levels can lie inside this gap, which may then be narrower by half an eV or more, and neither code has them.", "ScAlN₂ is a small ordered cell, which stands for a crystal whose mixed atoms are usually disordered. Its gap and band edges may differ from a random one's by a few tenths of an eV.", "Nothing tests how far the two crystals would react in time, or whether this interface could be grown. Other faces, endings or oxygen contents can give very different values."], "caution": "Some of these results are doubtful; see the notes after them.", "substrate": {"formula": "NdBO3", "space_group": "Pnma", "lattice_lengths_A": [5.695, 5.04, 8.076], "face": "(101)", "cells_in_the_ending": 1, "outer_planes_before_relaxing": "O₂, NdB at 0.4 Å, NdO₂ at 0.9 Å, BO at 1.2 Å", "on_the_relaxed_bare_face": "each element's outermost atom lies at a depth of 0.0 Å for O, 0.3 Å for B and 0.5 Å for Nd", "hse06_gap_eV": 6.42, "r2scan_rvv10_gap_without_spin_orbit_coupling_eV": 5.26, "spin_orbit_coupling_included": true, "bare_ionisation_energy_eV": 6.78, "bare_electron_affinity_eV": 0.36}, "film": {"formula": "ScAlN2", "space_group": "Pmc2_1", "lattice_lengths_A": [3.322, 5.916, 4.934], "face": "(010)", "cells_in_the_ending": 1, "outer_planes_before_relaxing": "ScN, AlN at 1.0 Å, AlN at 2.8 Å", "on_the_relaxed_bare_face": "each element's outermost atom lies at a depth of 0.0 Å for Sc, 0.0 Å for N and 0.9 Å for Al", "note": "The lattice lengths are the unstrained crystal's, and the bare levels the strained film's.", "hse06_gap_eV": 4.21, "r2scan_rvv10_gap_without_spin_orbit_coupling_eV": 3.37, "spin_orbit_coupling_included": false, "bare_ionisation_energy_eV": 4.47, "bare_electron_affinity_eV": 0.26}, "fit": "3 cells of ScAlN₂(010) on 1 of NdBO₃(101), with [001] along [010], in 49.8 Å² and 176 atoms; the film is strained by +2.1% and −0.8% in the plane and −0.7% along its normal", "values": {"valence_offset_eV": 1.91, "conduction_offset_eV": -0.3, "work_of_separation_J_per_m2": 1.77, "shortest_distance_across_A": 2.15, "interface_dipole_eV": -0.4, "alignment": "straddling (type I), with the lower conduction edge in ScAlN₂ and the higher valence edge in ScAlN₂"}, "standard_errors": {}, "definitions": {"valence_offset_eV": "The film's valence edge less the substrate's.", "conduction_offset_eV": "The film's conduction edge less the substrate's.", "work_of_separation_J_per_m2": "The energy to part the interface into two relaxed slabs, with the film still strained.", "shortest_distance_across_A": "The shortest distance between an atom of the substrate and one of the film.", "interface_dipole_eV": "How far joining raises the film's levels against the substrate's, from where a common vacuum level puts them."}, "search": ["the learned potential PET-MAD, with D3's dispersion, relaxed 32 placings, and has a work of separation of 1.81 J/m² for this one", "NdBO₃ ends, before relaxing and in one cell of its face, in O₂, NdB at 0.4 Å, NdO₂ at 0.9 Å, BO at 1.2 Å", "ScAlN₂ ends, before relaxing and in one cell of its face, in ScN, AlN at 1.0 Å, AlN at 2.8 Å", "ScAlN₂'s indices are on its ordered cell's axes, and its (010) is the (10-10) face of its parent wurtzite", "the potential has no spin, and was given La in place of Nd"], "other_endings": [], "bonding": "shortest distance across 2.15 Å (Sc–O, the film's atom first); contacts within 1.17 times their covalent radii and 0.7 Å of both atoms' shortest: Sc–O 8.0 per nm² at 2.15–2.47 Å, N–Nd 6.0 per nm² at 2.44–2.81 Å, Sc–B 2.0 per nm² at 2.47 Å, Al–Nd 2.0 per nm² at 3.06 Å", "structure": {"cell_A": [[5.04, 0.0, 0.0], [0.0, 9.882, 0.0], [0.0, 0.0, 56.0]], "symbols": "O O Nd B O O Nd O B O O B O Nd O O B Nd O O O O Nd B O O Nd O B O O B O Nd O O B Nd O O O O Nd B O O Nd O B O O B O Nd O O B Nd O O O O Nd B O O Nd O B O O B O Nd O O B Nd O O Sc N Al N N Al N Sc Sc N Al N N Al N Sc Sc N Al N N Al N Sc Sc N Al N N Al N Sc Sc N Al N N Al N Sc Sc N Al N N Al N Sc Sc N Al N N Al N Sc Sc N Al N N Al N Sc Sc N Al N N Al N Sc Sc N Al N N Al N Sc Sc N Al N N Al N Sc Sc N Al N N Al N Sc", "substrate_atoms": 80, "positions_from_the_learned_potential_A": [[4.99, 9.72, 7.39], [2.56, 9.73, 7.4], [1.26, 1.92, 7.91], [3.78, 0.34, 7.77], [0.08, 4.06, 8.25], [2.43, 4.04, 8.28], [1.26, 8.1, 8.54], [3.78, 1.48, 8.57], [1.26, 4.67, 8.55], [3.78, 7.42, 9.07], [1.26, 5.84, 9.3], [3.78, 8.42, 10.01], [1.26, 1.74, 10.22], [3.78, 5.14, 9.99], [4.96, 8.97, 10.43], [2.6, 8.98, 10.43], [1.26, 2.94, 10.91], [3.78, 1.34, 11.0], [0.08, 3.48, 11.32], [2.44, 3.48, 11.33], [4.96, 6.39, 12.13], [2.6, 6.39, 12.13], [1.26, 8.48, 12.49], [3.78, 6.93, 12.57], [0.08, 0.84, 13.03], [2.44, 0.84, 13.03], [1.26, 4.67, 13.32], [3.78, 8.09, 13.33], [1.26, 1.42, 13.41], [3.78, 4.05, 13.97], [1.26, 2.48, 14.27], [3.78, 5.11, 14.84], [1.26, 8.33, 14.91], [3.78, 1.86, 14.93], [4.96, 5.69, 15.22], [2.6, 5.69, 15.22], [1.26, 9.5, 15.62], [3.78, 7.92, 15.72], [0.08, 0.17, 16.04], [2.44, 0.17, 16.04], [4.96, 3.08, 16.86], [2.6, 3.08, 16.86], [1.26, 5.21, 17.18], [3.78, 3.63, 17.28], [0.08, 7.44, 17.68], [2.44, 7.44, 17.68], [1.26, 1.39, 17.97], [3.78, 4.8, 17.99], [1.26, 8.02, 18.06], [3.78, 0.77, 18.62], [1.26, 9.08, 18.93], [3.78, 1.83, 19.49], [1.26, 5.04, 19.57], [3.78, 8.46, 19.58], [4.96, 2.41, 19.87], [2.6, 2.41, 19.87], [1.27, 6.19, 20.3], [3.8, 4.64, 20.41], [0.11, 6.8, 20.7], [2.46, 6.71, 20.76], [4.95, 9.7, 21.54], [2.59, 9.62, 21.69], [1.22, 1.95, 21.93], [3.78, 0.3, 22.07], [0.28, 4.34, 22.22], [2.6, 4.06, 22.58], [1.29, 7.86, 22.73], [3.77, 1.42, 22.85], [1.43, 4.72, 22.88], [3.78, 7.09, 23.5], [1.36, 5.67, 23.86], [3.82, 8.15, 24.38], [1.87, 1.45, 25.53], [4.08, 4.94, 24.46], [4.99, 8.88, 24.36], [2.72, 8.55, 25.09], [1.55, 2.75, 25.15], [4.28, 0.93, 25.34], [0.47, 2.9, 24.35], [2.27, 3.76, 25.73], [4.31, 8.72, 48.61], [2.29, 8.71, 48.59], [1.82, 0.48, 47.77], [4.93, 0.48, 47.62], [2.4, 0.48, 45.96], [4.28, 0.48, 45.84], [4.72, 8.72, 44.94], [1.83, 8.72, 44.9], [4.35, 8.71, 42.84], [2.19, 8.72, 42.8], [1.76, 0.48, 41.88], [4.92, 0.48, 41.75], [2.4, 0.48, 40.12], [4.28, 0.48, 39.99], [4.71, 8.72, 39.07], [1.83, 8.71, 39.03], [4.35, 8.71, 36.96], [2.19, 8.72, 36.92], [1.76, 0.48, 36.0], [4.92, 0.48, 35.87], [2.4, 0.48, 34.24], [4.28, 0.48, 34.12], [4.71, 8.72, 33.19], [1.83, 8.71, 33.15], [4.36, 8.66, 31.1], [2.2, 8.67, 31.05], [1.77, 0.43, 30.18], [4.93, 0.46, 30.12], [2.41, 0.4, 28.42], [4.31, 0.42, 28.39], [4.82, 8.81, 27.35], [1.86, 8.72, 27.13], [4.31, 2.13, 48.61], [2.29, 2.13, 48.59], [1.82, 3.77, 47.77], [4.93, 3.78, 47.62], [2.4, 3.78, 45.96], [4.28, 3.78, 45.84], [4.72, 2.13, 44.94], [1.83, 2.13, 44.9], [4.35, 2.13, 42.84], [2.19, 2.13, 42.8], [1.76, 3.77, 41.88], [4.92, 3.77, 41.75], [2.4, 3.77, 40.12], [4.28, 3.77, 39.99], [4.71, 2.13, 39.07], [1.83, 2.13, 39.03], [4.35, 2.13, 36.96], [2.19, 2.13, 36.92], [1.76, 3.77, 36.0], [4.92, 3.77, 35.87], [2.4, 3.77, 34.24], [4.28, 3.77, 34.12], [4.71, 2.13, 33.19], [1.83, 2.13, 33.15], [4.35, 2.15, 31.11], [2.19, 2.12, 31.06], [1.75, 3.81, 30.21], [4.92, 3.8, 30.03], [2.41, 3.84, 28.5], [4.28, 3.8, 28.26], [4.71, 2.1, 27.47], [1.8, 2.13, 27.57], [4.31, 5.42, 48.61], [2.29, 5.42, 48.59], [1.82, 7.07, 47.77], [4.93, 7.07, 47.62], [2.4, 7.07, 45.96], [4.28, 7.07, 45.84], [4.72, 5.42, 44.94], [1.83, 5.42, 44.9], [4.35, 5.42, 42.84], [2.19, 5.42, 42.8], [1.76, 7.06, 41.88], [4.92, 7.07, 41.75], [2.4, 7.07, 40.12], [4.28, 7.06, 39.99], [4.71, 5.42, 39.07], [1.83, 5.42, 39.03], [4.35, 5.42, 36.96], [2.19, 5.42, 36.92], [1.76, 7.06, 36.0], [4.92, 7.07, 35.87], [2.4, 7.07, 34.24], [4.28, 7.06, 34.12], [4.71, 5.42, 33.19], [1.83, 5.42, 33.15], [4.35, 5.46, 31.08], [2.19, 5.47, 31.06], [1.76, 7.07, 30.04], [4.91, 7.05, 29.91], [2.39, 7.06, 28.22], [4.31, 7.09, 28.11], [4.71, 5.38, 27.17], [1.79, 5.31, 27.27]], "relaxed_positions_A": [[4.99, 9.72, 7.39], [2.56, 9.73, 7.4], [1.26, 1.92, 7.91], [3.78, 0.34, 7.77], [0.08, 4.06, 8.25], [2.43, 4.04, 8.28], [1.26, 8.1, 8.54], [3.78, 1.48, 8.57], [1.26, 4.67, 8.55], [3.78, 7.42, 9.07], [1.26, 5.84, 9.3], [3.78, 8.42, 10.01], [1.26, 1.74, 10.22], [3.78, 5.14, 9.99], [4.96, 8.97, 10.43], [2.6, 8.98, 10.43], [1.26, 2.94, 10.91], [3.78, 1.34, 11.0], [0.08, 3.48, 11.32], [2.44, 3.48, 11.33], [4.96, 6.39, 12.13], [2.6, 6.39, 12.13], [1.26, 8.48, 12.49], [3.78, 6.93, 12.57], [0.08, 0.84, 13.03], [2.44, 0.84, 13.03], [1.26, 4.67, 13.32], [3.78, 8.09, 13.33], [1.26, 1.42, 13.41], [3.78, 4.05, 13.97], [1.26, 2.48, 14.27], [3.78, 5.11, 14.84], [1.26, 8.33, 14.91], [3.78, 1.86, 14.93], [4.96, 5.69, 15.22], [2.6, 5.69, 15.22], [1.26, 9.5, 15.62], [3.78, 7.92, 15.72], [0.08, 0.17, 16.04], [2.44, 0.17, 16.04], [4.96, 3.08, 16.86], [2.6, 3.08, 16.86], [1.26, 5.21, 17.18], [3.78, 3.63, 17.28], [0.08, 7.44, 17.68], [2.44, 7.44, 17.68], [1.26, 1.39, 17.97], [3.78, 4.8, 17.99], [1.26, 8.02, 18.06], [3.78, 0.77, 18.62], [1.26, 9.08, 18.93], [3.78, 1.83, 19.49], [1.26, 5.04, 19.57], [3.78, 8.46, 19.58], [4.96, 2.41, 19.87], [2.6, 2.41, 19.87], [1.28, 6.21, 20.27], [3.82, 4.67, 20.37], [0.12, 6.81, 20.67], [2.48, 6.72, 20.7], [4.94, 9.71, 21.5], [2.57, 9.59, 21.61], [1.22, 1.93, 21.84], [3.75, 0.3, 22.01], [0.28, 4.33, 22.16], [2.61, 4.07, 22.44], [1.32, 7.85, 22.68], [3.7, 1.43, 22.77], [1.44, 4.71, 22.78], [3.86, 7.03, 23.4], [1.4, 5.65, 23.78], [3.87, 8.12, 24.23], [1.84, 1.32, 25.39], [4.1, 4.87, 24.28], [5.03, 8.87, 24.25], [2.72, 8.57, 24.84], [1.58, 2.63, 24.97], [4.24, 0.91, 25.18], [0.48, 2.8, 24.19], [2.36, 3.62, 25.5], [4.28, 8.73, 48.39], [2.25, 8.72, 48.37], [1.78, 0.49, 47.54], [4.9, 0.49, 47.39], [2.37, 0.49, 45.74], [4.24, 0.49, 45.62], [4.68, 8.73, 44.72], [1.8, 8.73, 44.68], [4.32, 8.72, 42.62], [2.16, 8.72, 42.58], [1.72, 0.48, 41.65], [4.88, 0.49, 41.53], [2.36, 0.49, 39.89], [4.24, 0.48, 39.77], [4.68, 8.72, 38.85], [1.8, 8.72, 38.81], [4.32, 8.72, 36.74], [2.16, 8.72, 36.7], [1.72, 0.48, 35.78], [4.88, 0.49, 35.65], [2.36, 0.49, 34.02], [4.24, 0.48, 33.89], [4.68, 8.72, 32.97], [1.8, 8.72, 32.93], [4.32, 8.66, 30.88], [2.17, 8.66, 30.83], [1.72, 0.43, 29.98], [4.89, 0.47, 29.92], [2.36, 0.39, 28.22], [4.26, 0.42, 28.19], [4.77, 8.84, 27.13], [1.8, 8.76, 26.88], [4.28, 2.14, 48.39], [2.25, 2.14, 48.37], [1.78, 3.78, 47.54], [4.9, 3.78, 47.39], [2.37, 3.78, 45.74], [4.24, 3.79, 45.62], [4.68, 2.14, 44.72], [1.8, 2.14, 44.68], [4.32, 2.13, 42.62], [2.16, 2.14, 42.58], [1.72, 3.78, 41.65], [4.88, 3.78, 41.53], [2.36, 3.78, 39.89], [4.24, 3.78, 39.77], [4.68, 2.14, 38.85], [1.8, 2.13, 38.81], [4.32, 2.13, 36.74], [2.16, 2.14, 36.7], [1.72, 3.78, 35.78], [4.88, 3.78, 35.65], [2.36, 3.78, 34.02], [4.24, 3.78, 33.89], [4.68, 2.14, 32.97], [1.8, 2.13, 32.93], [4.31, 2.16, 30.89], [2.16, 2.14, 30.84], [1.71, 3.84, 29.98], [4.87, 3.82, 29.8], [2.35, 3.89, 28.26], [4.23, 3.82, 28.01], [4.67, 2.09, 27.27], [1.77, 2.13, 27.38], [4.28, 5.43, 48.39], [2.25, 5.43, 48.37], [1.78, 7.08, 47.54], [4.9, 7.08, 47.39], [2.37, 7.08, 45.74], [4.24, 7.08, 45.62], [4.68, 5.43, 44.72], [1.8, 5.43, 44.68], [4.32, 5.43, 42.62], [2.16, 5.43, 42.58], [1.72, 7.07, 41.65], [4.88, 7.07, 41.53], [2.36, 7.07, 39.89], [4.24, 7.07, 39.77], [4.68, 5.43, 38.85], [1.8, 5.43, 38.81], [4.32, 5.43, 36.74], [2.16, 5.43, 36.7], [1.72, 7.07, 35.78], [4.88, 7.07, 35.65], [2.36, 7.07, 34.02], [4.24, 7.07, 33.89], [4.68, 5.43, 32.97], [1.8, 5.43, 32.93], [4.31, 5.47, 30.85], [2.16, 5.49, 30.83], [1.71, 7.07, 29.79], [4.86, 7.06, 29.67], [2.33, 7.07, 27.96], [4.26, 7.11, 27.86], [4.67, 5.39, 26.88], [1.79, 5.32, 26.96]], "largest_force_eV_per_A": 0.053}, "notes_on_the_results": {"warnings": ["The joined cell has rearranged, moving an atom of O in NdBO₃ by 1.4 Å, and another search could end elsewhere."]}, "run_times": ["structure search with the learned potential PET-MAD and D3 (176 atoms): 641 s on 16 vCPUs (AMD EPYC).", "r²SCAN+rVV10 potentials and edges of a bulk crystal in our DFT code, 2 runs (8 to 20 atoms): 4 to 11 s each on 16 vCPUs (AMD EPYC, Intel Xeon).", "HSE06 band edges of a bulk crystal in our DFT code (20 atoms): 146 s on 16 vCPUs (AMD EPYC).", "HSE06 band edges of a bulk crystal in our DFT code (8 atoms): 5 s on 16 vCPUs (AMD EPYC).", "r²SCAN+rVV10 relaxation of a slab in our DFT code, 3 runs (80 to 176 atoms): 114 to 627 s each on 16 vCPUs (Intel Xeon).", "r²SCAN+rVV10 single point of a slab in our DFT code, 3 runs (80 to 176 atoms): 38 to 145 s each on 16 vCPUs (Intel Xeon)."]}